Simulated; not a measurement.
{"material": "I4/mmm Ba₃In₂O₆(001) on R3m InSe(0001)", "family": "junctions of semiconductors and insulators", "design": {"substrate": "InSe R3m", "film": "Ba3In2O6", "fit": 1}, "method": "One abrupt interface between two stoichiometric slabs in vacuum, at 0 K, with the film strained to the substrate. Indices are on the axes of each space group's standard setting. Each crystal was relaxed beforehand in r²SCAN+rVV10 in VASP. The learned potential PET-MAD ranked its faces and endings, and with D3 chose the arrangement, and but for magnetic metals and some other magnets set the film's thinning and inner displacements and each slab's far face, which DFT holds as they are. r²SCAN+rVV10 in our DFT code (PAW, 480 eV, dipole correction) relaxed up to 6 Å on each side of the interface, and the same atoms of each slab alone, for up to three pairs of endings. The values are those of the pair with the highest work of separation less the cost of its two cuts, which is the potential's less what the bare slabs gain in DFT. Band edges are those of the unstrained bulk crystals in HSE06, plus any spin–orbit shift from r²SCAN in VASP, lined up by the atoms' potentials in each slab's middle, and followed to the interface along any field there.", "check_against_measurements": {"summary": "The valence offsets were compared with published measurements on 103 pairs, whatever face was measured, and the conduction offsets on 40, many of them derived from measured gaps. They were 0.91 and 0.93 eV off (root mean square). Half of the valence offsets were within 0.38 eV, but 19 missed by over 1 eV, and the worst by 3.9 eV. Sorted afterwards, those with a face that is said to be made neutral by a partly filled plane, or with a warning of a field, did no better than predicting no change, and those with a gap of over 6 eV were about 1.2 eV off. The work and the dipole are unchecked. About a fifth of the library was added after this comparison: most of its magnets, ordered alloys and semimetals, every crystal of over 24 atoms, and those with Pr, Nd or a noble gas.", "properties": {"valence offset": {"bar": "missed, with a mean error in a change of 0.92 eV, against a bar of 0.35 and 1.76 for predicting no change", "least_change_taken_as_resolved": "0.95 eV"}, "conduction offset": {"bar": "missed, with a mean error in a change of 0.70 eV, against a bar of 0.35 and 1.42 for predicting no change", "least_change_taken_as_resolved": "0.95 eV"}}}, "known_limit": "Our DFT code often warns that a k-mesh, which is shifted off Γ, lacks the crystal's symmetry. For 107 bulk crystals with that warning, the HSE06 gaps were within 0.1 eV of VASP's. Its effect on the slabs is untested.", "warnings": ["Nothing tests how far the two crystals would react in time, or whether this interface could be grown. Other faces, endings or oxygen contents can give very different values."], "caution": "Some of these results are doubtful; see the notes after them.", "substrate": {"formula": "InSe", "space_group": "R3m", "lattice_lengths_A": [4.022, 4.022, 25.297], "face": "(0001)", "cells_in_the_ending": 1, "outer_planes_before_relaxing": "Se, In at 1.3 Å", "on_the_relaxed_bare_face": "each element's outermost atom lies at a depth of 0.0 Å for Se and 1.3 Å for In", "hse06_gap_eV": 1.12, "r2scan_rvv10_gap_without_spin_orbit_coupling_eV": 0.8, "spin_orbit_coupling_included": true, "bare_ionisation_energy_eV": 5.68, "bare_electron_affinity_eV": 4.55}, "film": {"formula": "Ba3In2O6", "space_group": "I4/mmm", "lattice_lengths_A": [4.193, 4.193, 21.545], "face": "(001)", "cells_in_the_ending": 1, "outer_planes_before_relaxing": "O, Ba at 0.3 Å, In at 2.1 Å, O₂ at 2.5 Å", "on_the_relaxed_bare_face": "each element's outermost atom lies at a depth of 0.0 Å for O, 0.3 Å for Ba and 2.1 Å for In", "note": "The lattice lengths are the unstrained crystal's, and the bare levels the strained film's.", "hse06_gap_eV": 2.12, "r2scan_rvv10_gap_without_spin_orbit_coupling_eV": 1.33, "spin_orbit_coupling_included": true, "bare_ionisation_energy_eV": 4.77, "bare_electron_affinity_eV": 2.65}, "fit": "5 cells of Ba₃In₂O₆(001) on 6 of InSe(0001), with [010] along [1-210], in 84.1 Å² and 237 atoms; the film is strained by −0.3% and −4.1% in the plane and +2.0% along its normal", "values": {"valence_offset_eV": 0.49, "conduction_offset_eV": 1.49, "work_of_separation_J_per_m2": 0.31, "shortest_distance_across_A": 3.17, "interface_dipole_eV": -0.42, "alignment": "staggered (type II), with the lower conduction edge in InSe and the higher valence edge in Ba₃In₂O₆"}, "standard_errors": {"valence_offset_eV": 0.2, "conduction_offset_eV": 0.2, "interface_dipole_eV": 0.2}, "definitions": {"valence_offset_eV": "The film's valence edge less the substrate's.", "conduction_offset_eV": "The film's conduction edge less the substrate's.", "work_of_separation_J_per_m2": "The energy to part the interface into two relaxed slabs, with the film still strained.", "shortest_distance_across_A": "The shortest distance between an atom of the substrate and one of the film.", "interface_dipole_eV": "How far joining raises the film's levels against the substrate's, from where a common vacuum level puts them.", "standard_errors": "Rough allowances for tied endings, a field in a slab, charge in r²SCAN's bands or a semimetal's gap on the k-mesh. They aren't statistical, and leave out the method's own error."}, "search": ["the learned potential PET-MAD, with D3's dispersion, relaxed 32 placings, and has a work of separation of 0.37 J/m² for this one", "InSe ends, before relaxing and in one cell of its face, in Se, In at 1.3 Å", "Ba₃In₂O₆ ends, before relaxing and in one cell of its face, in O, Ba at 0.3 Å, In at 2.1 Å, O₂ at 2.5 Å"], "other_endings": [], "bonding": "shortest distance across 3.17 Å (O–Se, the film's atom first); contacts within 1.17 times their covalent radii and 0.7 Å of both atoms' shortest: Ba–Se 5.9 per nm² at 3.51–3.70 Å", "structure": {"cell_A": [[4.022, 0.0, 0.0], [0.0, 20.899, 0.0], [0.0, 0.0, 69.12]], "symbols": "Se In In Se Se In In Se Se In In Se Se In In Se Se In In Se Se In In Se Se In In Se Se In In Se Se In In Se Se In In Se Se In In Se Se In In Se Se In In Se Se In In Se Se In In Se Se In In Se Se In In Se Se In In Se O Ba In O O Ba O O In Ba O O Ba In O O Ba O O In Ba O O Ba In O O Ba O O In Ba O O Ba In O O Ba O O In Ba O O Ba In O O Ba O O In Ba O O Ba In O O Ba O O In Ba O O Ba In O O Ba O O In Ba O O Ba In O O Ba O O In Ba O O Ba In O O Ba O O In Ba O O Ba In O O Ba O O In Ba O O Ba In O O Ba O O In Ba O O Ba In O O Ba O O In Ba O O Ba In O O Ba O O In Ba O O Ba In O O Ba O O In Ba O O Ba In O O Ba O O In Ba O", "substrate_atoms": 72, "positions_from_the_learned_potential_A": [[2.02, 3.49, 6.59], [0.0, 2.33, 7.86], [4.02, 2.32, 10.65], [4.02, 0.0, 11.93], [4.02, 2.32, 15.03], [2.01, 1.16, 16.3], [2.01, 1.16, 19.09], [4.02, 2.32, 20.36], [2.01, 1.16, 23.46], [4.02, 20.89, 24.71], [2.02, 3.45, 27.51], [2.03, 1.12, 28.78], [0.0, 6.97, 6.59], [2.02, 5.81, 7.86], [2.01, 5.81, 10.65], [2.01, 3.48, 11.93], [2.01, 5.81, 15.03], [0.0, 4.64, 16.3], [4.02, 4.64, 19.09], [2.01, 5.81, 20.36], [4.02, 4.64, 23.46], [2.01, 3.48, 24.72], [0.03, 6.98, 27.52], [0.01, 4.64, 28.76], [2.02, 10.46, 6.59], [0.0, 9.29, 7.86], [4.02, 9.29, 10.65], [4.02, 6.97, 11.93], [4.02, 9.29, 15.03], [2.01, 8.13, 16.3], [2.01, 8.13, 19.09], [4.02, 9.29, 20.36], [2.01, 8.13, 23.46], [4.02, 6.97, 24.72], [2.01, 10.49, 27.53], [2.03, 8.15, 28.79], [0.0, 13.94, 6.59], [2.02, 12.78, 7.86], [2.01, 12.77, 10.65], [2.01, 10.45, 11.93], [2.01, 12.77, 15.03], [0.0, 11.61, 16.3], [4.02, 11.61, 19.09], [2.01, 12.77, 20.36], [4.02, 11.61, 23.46], [2.01, 10.46, 24.73], [4.01, 13.96, 27.51], [0.01, 11.64, 28.82], [2.02, 17.42, 6.59], [0.0, 16.26, 7.86], [4.02, 16.25, 10.65], [4.02, 13.93, 11.93], [4.02, 16.25, 15.03], [2.01, 15.09, 16.3], [2.01, 15.09, 19.09], [4.02, 16.25, 20.36], [2.01, 15.09, 23.46], [4.02, 13.93, 24.72], [2.01, 17.38, 27.51], [1.99, 15.08, 28.83], [0.0, 0.01, 6.59], [2.02, 19.74, 7.86], [2.01, 19.74, 10.65], [2.01, 17.42, 11.93], [2.01, 19.74, 15.03], [0.0, 18.58, 16.3], [4.02, 18.58, 19.09], [2.01, 19.74, 20.36], [4.02, 18.58, 23.46], [2.01, 17.41, 24.72], [0.03, 20.85, 27.51], [0.01, 18.54, 28.81], [2.92, 6.75, 62.53], [0.91, 8.84, 62.24], [2.92, 6.75, 60.46], [2.92, 8.84, 60.14], [0.91, 6.75, 59.91], [0.91, 8.84, 58.19], [2.92, 8.84, 56.27], [0.91, 6.75, 56.43], [2.92, 6.75, 55.92], [0.91, 8.84, 54.14], [2.92, 6.75, 53.82], [0.91, 8.84, 51.56], [2.92, 6.75, 51.23], [0.91, 4.66, 49.46], [0.91, 6.75, 49.11], [2.92, 8.84, 48.95], [2.92, 6.75, 47.2], [0.91, 6.75, 45.28], [2.92, 8.84, 45.45], [0.91, 8.84, 44.93], [2.92, 6.75, 43.16], [0.91, 4.66, 42.83], [2.92, 6.75, 40.58], [0.91, 8.84, 40.25], [2.92, 6.75, 38.48], [2.92, 8.84, 38.13], [0.91, 6.75, 37.96], [0.91, 8.84, 36.18], [2.92, 8.84, 34.28], [0.91, 6.74, 34.49], [2.92, 6.75, 33.93], [0.9, 4.65, 32.14], [2.93, 6.76, 31.86], [2.92, 2.57, 62.53], [0.91, 4.66, 62.24], [2.92, 2.57, 60.46], [2.92, 4.66, 60.14], [0.91, 2.57, 59.91], [0.91, 4.66, 58.19], [2.92, 4.66, 56.27], [0.91, 2.57, 56.43], [2.92, 2.57, 55.92], [0.91, 4.66, 54.14], [2.92, 2.57, 53.82], [0.91, 4.66, 51.56], [2.92, 2.57, 51.23], [0.91, 0.48, 49.46], [0.91, 2.57, 49.11], [2.92, 4.66, 48.95], [2.92, 2.57, 47.2], [0.91, 2.57, 45.28], [2.92, 4.66, 45.45], [0.91, 4.66, 44.93], [2.92, 2.57, 43.16], [0.91, 0.48, 42.83], [2.92, 2.57, 40.58], [0.91, 4.66, 40.25], [2.92, 2.57, 38.48], [2.92, 4.66, 38.13], [0.91, 2.57, 37.96], [0.91, 4.66, 36.19], [2.93, 4.66, 34.27], [0.91, 2.57, 34.5], [2.92, 2.57, 33.94], [0.9, 0.49, 32.1], [2.92, 2.57, 31.87], [2.92, 19.29, 62.53], [0.91, 0.48, 62.24], [2.92, 19.29, 60.46], [2.92, 0.48, 60.14], [0.91, 19.29, 59.91], [0.91, 0.48, 58.19], [2.92, 0.48, 56.27], [0.91, 19.29, 56.43], [2.92, 19.29, 55.92], [0.91, 0.48, 54.14], [2.92, 19.29, 53.82], [0.91, 0.48, 51.56], [2.92, 19.29, 51.23], [0.91, 17.2, 49.46], [0.91, 19.29, 49.11], [2.92, 0.48, 48.95], [2.92, 19.29, 47.2], [0.91, 19.29, 45.28], [2.92, 0.48, 45.45], [0.91, 0.48, 44.93], [2.92, 19.29, 43.16], [0.91, 17.2, 42.83], [2.92, 19.29, 40.58], [0.91, 0.48, 40.25], [2.92, 19.29, 38.48], [2.92, 0.48, 38.13], [0.91, 19.29, 37.96], [0.91, 0.48, 36.19], [2.92, 0.48, 34.28], [0.9, 19.29, 34.5], [2.91, 19.3, 33.93], [0.94, 17.2, 32.09], [2.86, 19.32, 31.86], [2.92, 15.11, 62.53], [0.91, 17.2, 62.24], [2.92, 15.11, 60.46], [2.92, 17.2, 60.14], [0.91, 15.11, 59.91], [0.91, 17.2, 58.19], [2.92, 17.2, 56.27], [0.91, 15.11, 56.43], [2.92, 15.11, 55.92], [0.91, 17.2, 54.14], [2.92, 15.11, 53.82], [0.91, 17.2, 51.56], [2.92, 15.11, 51.23], [0.91, 13.02, 49.46], [0.91, 15.11, 49.11], [2.92, 17.2, 48.95], [2.92, 15.11, 47.2], [0.91, 15.11, 45.28], [2.92, 17.2, 45.45], [0.91, 17.2, 44.93], [2.92, 15.11, 43.16], [0.91, 13.02, 42.83], [2.92, 15.11, 40.58], [0.91, 17.2, 40.25], [2.92, 15.11, 38.48], [2.92, 17.2, 38.13], [0.91, 15.11, 37.96], [0.91, 17.2, 36.18], [2.92, 17.2, 34.23], [0.93, 15.11, 34.51], [2.94, 15.11, 33.93], [0.92, 13.01, 32.1], [3.0, 15.11, 31.86], [2.92, 10.93, 62.53], [0.91, 13.02, 62.24], [2.92, 10.93, 60.46], [2.92, 13.02, 60.14], [0.91, 10.93, 59.91], [0.91, 13.02, 58.19], [2.92, 13.02, 56.27], [0.91, 10.93, 56.43], [2.92, 10.93, 55.92], [0.91, 13.02, 54.14], [2.92, 10.93, 53.82], [0.91, 13.02, 51.56], [2.92, 10.93, 51.23], [0.91, 8.84, 49.46], [0.91, 10.93, 49.11], [2.92, 13.02, 48.95], [2.92, 10.93, 47.2], [0.91, 10.93, 45.28], [2.92, 13.02, 45.45], [0.91, 13.02, 44.93], [2.92, 10.93, 43.16], [0.91, 8.84, 42.83], [2.92, 10.93, 40.58], [0.91, 13.02, 40.25], [2.92, 10.93, 38.48], [2.92, 13.02, 38.13], [0.91, 10.93, 37.96], [0.91, 13.02, 36.18], [2.93, 13.02, 34.22], [0.9, 10.94, 34.5], [2.91, 10.92, 33.92], [0.92, 8.83, 32.08], [2.85, 10.89, 31.85]], "relaxed_positions_A": [[2.02, 3.49, 6.59], [0.0, 2.33, 7.86], [4.02, 2.32, 10.65], [4.02, 0.0, 11.93], [4.02, 2.32, 15.03], [2.01, 1.16, 16.3], [2.01, 1.16, 19.09], [4.02, 2.32, 20.36], [2.01, 1.16, 23.46], [4.02, 20.89, 24.72], [1.99, 3.46, 27.51], [2.03, 1.14, 28.78], [0.0, 6.97, 6.59], [2.02, 5.81, 7.86], [2.01, 5.81, 10.65], [2.01, 3.48, 11.93], [2.01, 5.81, 15.03], [0.0, 4.64, 16.3], [4.02, 4.64, 19.09], [2.01, 5.81, 20.36], [4.02, 4.64, 23.46], [2.01, 3.48, 24.72], [0.02, 6.99, 27.52], [-0.02, 4.64, 28.76], [2.02, 10.46, 6.59], [0.0, 9.29, 7.86], [4.02, 9.29, 10.65], [4.02, 6.97, 11.93], [4.02, 9.29, 15.03], [2.01, 8.13, 16.3], [2.01, 8.13, 19.09], [4.02, 9.29, 20.36], [2.01, 8.13, 23.46], [4.02, 6.97, 24.73], [2.01, 10.49, 27.53], [2.02, 8.15, 28.78], [0.0, 13.94, 6.59], [2.02, 12.78, 7.86], [2.01, 12.77, 10.65], [2.01, 10.45, 11.93], [2.01, 12.77, 15.03], [0.0, 11.61, 16.3], [4.02, 11.61, 19.09], [2.01, 12.77, 20.36], [4.02, 11.61, 23.46], [2.01, 10.46, 24.73], [4.02, 13.96, 27.52], [0.0, 11.63, 28.81], [2.02, 17.42, 6.59], [0.0, 16.26, 7.86], [4.02, 16.25, 10.65], [4.02, 13.93, 11.93], [4.02, 16.25, 15.03], [2.01, 15.09, 16.3], [2.01, 15.09, 19.09], [4.02, 16.25, 20.36], [2.01, 15.09, 23.46], [4.02, 13.94, 24.73], [2.0, 17.39, 27.51], [2.0, 15.09, 28.82], [0.0, 0.01, 6.59], [2.02, 19.74, 7.86], [2.01, 19.74, 10.65], [2.01, 17.42, 11.93], [2.01, 19.74, 15.03], [0.0, 18.58, 16.3], [4.02, 18.58, 19.09], [2.01, 19.74, 20.36], [4.02, 18.58, 23.46], [2.01, 17.41, 24.73], [0.02, 20.86, 27.51], [0.0, 18.55, 28.8], [2.92, 6.75, 62.49], [0.91, 8.84, 62.2], [2.92, 6.75, 60.42], [2.92, 8.84, 60.09], [0.91, 6.75, 59.86], [0.91, 8.84, 58.14], [2.92, 8.84, 56.23], [0.91, 6.75, 56.39], [2.92, 6.75, 55.87], [0.91, 8.84, 54.1], [2.92, 6.75, 53.77], [0.91, 8.84, 51.52], [2.92, 6.75, 51.19], [0.91, 4.66, 49.42], [0.91, 6.75, 49.07], [2.92, 8.84, 48.9], [2.92, 6.75, 47.15], [0.91, 6.75, 45.24], [2.92, 8.84, 45.4], [0.91, 8.84, 44.89], [2.92, 6.75, 43.12], [0.91, 4.66, 42.79], [2.92, 6.75, 40.53], [0.91, 8.84, 40.21], [2.92, 6.75, 38.43], [2.92, 8.84, 38.08], [0.91, 6.75, 37.92], [0.91, 8.84, 36.17], [2.92, 8.84, 34.23], [0.91, 6.75, 34.46], [2.92, 6.75, 33.91], [0.92, 4.66, 32.14], [2.94, 6.75, 31.84], [2.92, 2.57, 62.49], [0.91, 4.66, 62.2], [2.92, 2.57, 60.42], [2.92, 4.66, 60.09], [0.91, 2.57, 59.86], [0.91, 4.66, 58.14], [2.92, 4.66, 56.23], [0.91, 2.57, 56.39], [2.92, 2.57, 55.87], [0.91, 4.66, 54.1], [2.92, 2.57, 53.77], [0.91, 4.66, 51.52], [2.92, 2.57, 51.19], [0.91, 0.48, 49.42], [0.91, 2.57, 49.07], [2.92, 4.66, 48.9], [2.92, 2.57, 47.15], [0.91, 2.57, 45.24], [2.92, 4.66, 45.4], [0.91, 4.66, 44.89], [2.92, 2.57, 43.12], [0.91, 0.48, 42.79], [2.92, 2.57, 40.53], [0.91, 4.66, 40.21], [2.92, 2.57, 38.43], [2.92, 4.66, 38.08], [0.91, 2.57, 37.92], [0.91, 4.66, 36.17], [2.93, 4.66, 34.23], [0.91, 2.57, 34.47], [2.92, 2.57, 33.91], [0.9, 0.49, 32.12], [2.93, 2.58, 31.84], [2.92, 19.29, 62.49], [0.91, 0.48, 62.2], [2.92, 19.29, 60.42], [2.92, 0.48, 60.09], [0.91, 19.29, 59.86], [0.91, 0.48, 58.14], [2.92, 0.48, 56.23], [0.91, 19.29, 56.39], [2.92, 19.29, 55.87], [0.91, 0.48, 54.1], [2.92, 19.29, 53.77], [0.91, 0.48, 51.52], [2.92, 19.29, 51.19], [0.91, 17.2, 49.42], [0.91, 19.29, 49.07], [2.92, 0.48, 48.9], [2.92, 19.29, 47.15], [0.91, 19.29, 45.24], [2.92, 0.48, 45.4], [0.91, 0.48, 44.89], [2.92, 19.29, 43.12], [0.91, 17.2, 42.79], [2.92, 19.29, 40.53], [0.91, 0.48, 40.21], [2.92, 19.29, 38.43], [2.92, 0.48, 38.08], [0.91, 19.29, 37.92], [0.91, 0.48, 36.17], [2.92, 0.48, 34.22], [0.9, 19.29, 34.47], [2.91, 19.3, 33.91], [0.92, 17.2, 32.12], [2.88, 19.31, 31.84], [2.92, 15.11, 62.49], [0.91, 17.2, 62.2], [2.92, 15.11, 60.42], [2.92, 17.2, 60.09], [0.91, 15.11, 59.86], [0.91, 17.2, 58.14], [2.92, 17.2, 56.23], [0.91, 15.11, 56.39], [2.92, 15.11, 55.87], [0.91, 17.2, 54.1], [2.92, 15.11, 53.77], [0.91, 17.2, 51.52], [2.92, 15.11, 51.19], [0.91, 13.02, 49.42], [0.91, 15.11, 49.07], [2.92, 17.2, 48.9], [2.92, 15.11, 47.15], [0.91, 15.11, 45.24], [2.92, 17.2, 45.4], [0.91, 17.2, 44.89], [2.92, 15.11, 43.12], [0.91, 13.02, 42.79], [2.92, 15.11, 40.53], [0.91, 17.2, 40.21], [2.92, 15.11, 38.43], [2.92, 17.2, 38.08], [0.91, 15.11, 37.92], [0.91, 17.2, 36.17], [2.92, 17.2, 34.2], [0.93, 15.11, 34.48], [2.94, 15.11, 33.91], [0.92, 13.01, 32.12], [2.99, 15.11, 31.84], [2.92, 10.93, 62.49], [0.91, 13.02, 62.2], [2.92, 10.93, 60.42], [2.92, 13.02, 60.09], [0.91, 10.93, 59.86], [0.91, 13.02, 58.14], [2.92, 13.02, 56.23], [0.91, 10.93, 56.39], [2.92, 10.93, 55.87], [0.91, 13.02, 54.1], [2.92, 10.93, 53.77], [0.91, 13.02, 51.52], [2.92, 10.93, 51.19], [0.91, 8.84, 49.42], [0.91, 10.93, 49.07], [2.92, 13.02, 48.9], [2.92, 10.93, 47.15], [0.91, 10.93, 45.24], [2.92, 13.02, 45.4], [0.91, 13.02, 44.89], [2.92, 10.93, 43.12], [0.91, 8.84, 42.79], [2.92, 10.93, 40.53], [0.91, 13.02, 40.21], [2.92, 10.93, 38.43], [2.92, 13.02, 38.08], [0.91, 10.93, 37.92], [0.91, 13.02, 36.17], [2.93, 13.02, 34.19], [0.9, 10.94, 34.46], [2.91, 10.92, 33.9], [0.9, 8.83, 32.12], [2.87, 10.91, 31.83]], "largest_force_eV_per_A": 0.069}, "notes_on_the_results": {"warnings": ["In r²SCAN's narrower gaps the two crystals' bands overlap, so charge that passes between them may make the offsets too small."]}, "run_times": ["structure search with the learned potential PET-MAD and D3 (237 atoms): 314 s on 16 vCPUs (AMD EPYC).", "r²SCAN+rVV10 potentials and edges of a bulk crystal in our DFT code, 2 runs (4 to 11 atoms): 8 to 12 s each on 16 vCPUs (AMD EPYC, Intel Xeon).", "HSE06 band edges of a bulk crystal in our DFT code, 2 runs (4 to 11 atoms): 8 to 13 s each on 16 vCPUs (AMD EPYC).", "r²SCAN+rVV10 relaxation of a slab in our DFT code (237 atoms): 1,003 s on 60 vCPUs (Intel Xeon).", "r²SCAN+rVV10 single point of a slab in our DFT code (237 atoms): 621 s on 60 vCPUs (Intel Xeon).", "r²SCAN+rVV10 relaxation of a slab in our DFT code, 2 runs (72 to 165 atoms): 84 to 196 s each on 16 vCPUs (AMD EPYC).", "r²SCAN+rVV10 single point of a slab in our DFT code, 2 runs (72 to 165 atoms): 87 to 294 s each on 16 vCPUs (AMD EPYC)."]}